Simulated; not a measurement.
{"material": "P6₃/mmc PtSn(10-10) on P31c Si₃N₄(10-10)", "family": "metals on semiconductors and insulators", "design": {"substrate": "Si3N4 P31c", "film": "PtSn", "fit": 1}, "method": "One abrupt interface between two stoichiometric slabs in vacuum, at 0 K, with the film strained to the substrate. Indices are on the axes of each space group's standard setting. Each crystal was relaxed beforehand in r²SCAN+rVV10 in VASP. The learned potential PET-MAD ranked its faces and endings, and with D3 chose the arrangement, and but for magnetic metals and some other magnets set the film's thinning and inner displacements and each slab's far face, which DFT holds as they are. r²SCAN+rVV10 in our DFT code (PAW, 480 eV, dipole correction) relaxed up to 6 Å on each side of the interface, and the same atoms of each slab alone, for up to three pairs of endings. The values are those of the pair with the highest work of separation less the cost of its two cuts, which is the potential's less what the bare slabs gain in DFT. Band edges are those of the unstrained bulk crystals in HSE06, plus any spin–orbit shift from r²SCAN in VASP, lined up by the atoms' potentials in each slab's middle, and followed to the interface along any field there.", "check_against_measurements": {"summary": "The barriers were compared with published measurements on 249 pairs, whatever face was measured and with a pair's two barriers related by its measured gap, and were 0.45 eV off for electrons and 0.53 for holes (root mean square), with the largest misses on wide gaps. Their differences between two substrates under one metal beat predicting none, though for electrons only narrowly without the gaps of over 5 eV, but those between two metals on one substrate didn't: they were 0.44 eV off against 0.38, though 70% of those measured at 0.2 eV or more had the right sign. The works were compared with those of 62 pairs, mostly from liquid drops on ceramics or glass and then raised by 28% (the median by which the solid metals' calculated surface energies exceed their liquids' measured surface tensions), and were 0.76 J/m² too high on average, most of all on nitrides, SiC and diamond, and their differences were worse than predicting none (1.04 against 0.54 J/m²). The dipole is unchecked. Where two metals' barriers were calculated to differ by 0.65 eV or more, the measured difference was typically a third of that, so a ranking of metals is the calculation's, and may not hold in real contacts. The 25 electron barriers that were calculated at 0.6 eV or less, with 1.5 eV or more for holes, were 0.5 eV too low on average. About a fifth of the library was added after this comparison: most of its magnets, ordered alloys and semimetals, every crystal of over 24 atoms, and those with Pr, Nd or a noble gas. Eleven electron barriers with those metals, seven of them Cr's, were then 0.77 eV off, or 0.43 without Cr on BN, which was 2.2 eV too low. Three more were stopped unfinished.", "properties": {"electron barrier": {"bar": "missed, with an error in a change of substrate of 0.63 eV, against a bar of 0.40 and 1.31 for predicting no change", "least_change_taken_as_resolved": "0.65 eV"}, "hole barrier": {"bar": "missed, with an error in a change of substrate of 0.80 eV, against a bar of 0.40 and 1.71 for predicting no change", "least_change_taken_as_resolved": "0.8 eV"}}, "failed": {"a barrier's change between two metals on one substrate": "an error of 0.44 eV, against a bar of 0.40 and 0.38 for predicting no change", "work of separation": "an error in a change of 1.04 J/m², against a bar of 0.45 and 0.54 for predicting no change"}}, "known_limit": "Against measurements of liquid metals on crystals with a gap, this method's works of separation did worse than predicting no change. They are those of ideal, clean faces, and can be many times the measured ones, above all on diamond, SiC and nitrides.", "warnings": ["Only those faces of Si₃N₄ that have small cells were tried, so it may have one of lower energy.", "Nothing tests how far the two crystals would react in time, or whether this interface could be grown. Other faces, endings or oxygen contents can give very different values."], "caution": "Some of these results are doubtful; see the notes after them.", "substrate": {"formula": "Si3N4", "space_group": "P31c", "lattice_lengths_A": [7.744, 7.744, 5.614], "face": "(10-10)", "cells_in_the_ending": 1, "outer_planes_before_relaxing": "Si, SiN at 0.7 Å, N₄ at 1.2 Å, Si at 1.7 Å (the cut goes through a plane of Si₂, and leaves it partly filled, with Si)", "on_the_relaxed_bare_face": "each element's outermost atom lies at a depth of 0.0 Å for Si and 0.1 Å for N", "hse06_gap_eV": 6.14, "r2scan_rvv10_gap_without_spin_orbit_coupling_eV": 5.31, "spin_orbit_coupling_included": false, "bare_ionisation_energy_eV": 6.67, "bare_electron_affinity_eV": 0.52}, "film": {"formula": "PtSn", "space_group": "P6_3/mmc", "lattice_lengths_A": [4.128, 4.128, 5.466], "face": "(10-10)", "cells_in_the_ending": 1, "outer_planes_before_relaxing": "Sn, Pt₂ at 1.2 Å, Sn at 2.4 Å", "on_the_relaxed_bare_face": "each element's outermost atom lies at a depth of 0.0 Å for Sn and 1.2 Å for Pt", "note": "The lattice lengths are the unstrained crystal's, and the bare levels the strained film's.", "bare_work_function_eV": 4.57}, "fit": "6 cells of PtSn(10-10) on 3 of Si₃N₄(10-10), with [2-423] along [1-213], in 130.4 Å² and 348 atoms; the film is strained by +0.6% and −4.2% in the plane and +2.7% along its normal", "values": {"electron_barrier_eV": 4.13, "hole_barrier_eV": 2.02, "work_of_separation_J_per_m2": 1.8, "shortest_distance_across_A": 2.06, "interface_dipole_eV": -0.08}, "standard_errors": {}, "definitions": {"electron_barrier_eV": "The substrate's conduction edge less the Fermi level.", "hole_barrier_eV": "The Fermi level less the substrate's valence edge.", "work_of_separation_J_per_m2": "The energy to part the interface into two relaxed slabs, with the film still strained.", "shortest_distance_across_A": "The shortest distance between an atom of the substrate and one of the film.", "interface_dipole_eV": "How far joining raises the film's levels against the substrate's, from where a common vacuum level puts them."}, "search": ["the learned potential PET-MAD, with D3's dispersion, relaxed 32 placings of 2 pairs of endings, and has a work of separation of 1.82 J/m² for this one", "Si₃N₄ ends, before relaxing and in one cell of its face, in Si, SiN at 0.7 Å, N₄ at 1.2 Å, Si at 1.7 Å (the cut goes through a plane of Si₂, and leaves it partly filled, with Si)", "PtSn ends, before relaxing and in one cell of its face, in Sn, Pt₂ at 1.2 Å, Sn at 2.4 Å"], "other_endings": ["in the same DFT with Si₃N₄ ending in N₂, Si₂N at 0.5 Å, Si at 1.1 Å, Si at 1.7 Å (the cut goes through a plane of N₄, and leaves it partly filled, with N₂), which ranks 1.02 J/m² behind: electron barrier 3.74 eV, hole barrier 2.40 eV, dipole −1.46 eV and work of separation 1.02 J/m², with a bare ionisation energy of 8.44 eV for Si₃N₄ and Sn–N nearest across (its joined cell's furthest atom, of Sn, moved 1.42 Å; less sure, for a rearranged joined cell and a rearranged bare slab)"], "bonding": "shortest distance across 2.06 Å (Sn–N, the film's atom first); contacts within 1.17 times their covalent radii and 0.7 Å of both atoms' shortest: Sn–N 5.4 per nm² at 2.06–2.33 Å, Pt–Si 4.6 per nm² at 2.32–2.55 Å, Sn–Si 1.5 per nm² at 2.87–2.90 Å", "structure": {"cell_A": [[5.614, 7.744, 0.0], [-11.227, 7.744, 0.0], [0.0, 0.0, 48.0]], "symbols": "Si Si N N N N N Si Si Si Si N N N N N N Si Si Si Si N N N N N Si Si Si Si N N N N N Si Si Si Si N N N N N N Si Si Si Si N N N N N Si Si Si Si N N N N N Si Si Si Si N N N N N N Si Si Si Si N N N N N Si Si Si Si N N N N N Si Si Si Si N N N N N N Si Si Si Si N N N N N Si Si Si Si N N N N N Si Si Si Si N N N N N N Si Si Si Si N N N N N Si Si Si Si N N N N N Si Si Si Si N N N N N N Si Si Si Si N N N N N Si Si Si Si N N N N N Si Si Si Si N N N N N N Si Si Si Si N N N N N Si Si Si Si N N N N N Si Si Si Si N N N N N N Si Si Si Si N N N N N Si Si Si Si N N N N N Si Si Si Si N N N N N N Si Si Si Si N N N N N Si Si Sn Pt Pt Sn Sn Pt Pt Sn Sn Pt Pt Sn Sn Pt Pt Sn Sn Pt Pt Sn Sn Pt Pt Sn Sn Pt Pt Sn Sn Pt Pt Sn Sn Pt Pt Sn Sn Pt Pt Sn Sn Pt Pt Sn Sn Pt Pt Sn Sn Pt Pt Sn Sn Pt Pt Sn Sn Pt Pt Sn Sn Pt Pt Sn Sn Pt Pt Sn Sn Pt Pt Sn Sn Pt Pt Sn Sn Pt Pt Sn Sn Pt Pt Sn Sn Pt Pt Sn Sn Pt Pt Sn Sn Pt Pt Sn", "substrate_atoms": 252, "positions_from_the_learned_potential_A": [[-0.04, 8.5, 7.14], [-2.97, 10.08, 7.77], [-4.02, 8.8, 7.28], [-1.34, 9.38, 7.61], [-3.43, 11.58, 7.42], [-5.53, 14.63, 7.63], [-8.28, 6.31, 7.99], [-9.55, 7.31, 8.24], [-6.77, 6.42, 8.75], [-1.21, 9.33, 9.43], [-2.96, 12.46, 8.73], [-6.88, 4.86, 9.43], [-2.72, 10.05, 9.58], [-9.64, 7.73, 9.91], [-6.77, 7.7, 9.93], [-5.45, 10.17, 9.92], [-4.15, 12.72, 10.05], [-5.64, 4.11, 10.36], [-4.01, 9.36, 10.44], [-4.0, 14.16, 11.0], [-6.79, 7.4, 11.6], [-5.39, 14.25, 12.02], [-8.21, 6.5, 12.0], [-0.32, 11.62, 12.09], [-4.08, 9.43, 12.17], [-1.28, 8.9, 12.47], [-0.0, 10.05, 12.74], [-5.61, 5.22, 13.13], [-2.81, 9.09, 13.29], [-8.42, 6.17, 13.67], [-4.08, 12.77, 13.95], [-6.89, 5.56, 14.25], [-8.74, 7.74, 14.33], [-5.4, 10.41, 14.43], [-2.59, 10.37, 14.45], [-3.97, 11.3, 14.86], [-1.17, 10.3, 15.44], [-6.78, 5.5, 15.98], [-2.81, 7.97, 16.01], [-1.28, 8.77, 16.26], [-8.2, 6.32, 16.54], [-3.97, 11.62, 16.56], [-1.16, 11.62, 16.56], [-5.4, 14.07, 16.58], [-4.08, 8.77, 16.87], [-0.0, 7.97, 17.11], [-3.97, 13.24, 17.14], [-3.97, 10.3, 17.68], [-1.17, 11.3, 18.26], [-5.4, 10.37, 18.67], [-2.59, 10.41, 18.7], [-0.32, 7.74, 18.8], [-4.08, 13.3, 18.87], [-6.89, 5.03, 19.18], [-5.61, 6.17, 19.45], [-0.0, 9.09, 19.83], [-2.81, 12.97, 20.0], [-2.81, 10.05, 20.38], [-4.08, 8.9, 20.65], [-1.27, 9.45, 20.97], [-3.09, 11.62, 21.06], [-5.39, 14.25, 21.14], [-8.2, 6.52, 21.11], [-9.59, 7.42, 21.54], [-6.8, 6.47, 22.11], [-1.2, 9.36, 22.7], [-2.78, 11.84, 22.76], [-6.92, 5.01, 23.05], [-2.6, 10.2, 23.28], [-3.93, 7.76, 23.24], [-1.16, 7.7, 23.21], [-5.38, 10.2, 23.3], [-4.07, 12.63, 23.64], [-5.7, 4.78, 24.27], [-3.98, 9.36, 23.87], [-4.01, 14.19, 24.37], [-6.78, 7.38, 24.86], [-5.42, 14.21, 25.36], [-8.32, 6.81, 25.41], [-0.55, 11.59, 25.62], [-4.09, 9.16, 25.63], [-1.28, 8.88, 25.68], [-0.12, 10.03, 25.27], [-2.73, 8.48, 26.53], [-5.66, 8.5, 7.14], [-8.59, 10.08, 7.77], [-9.63, 8.8, 7.28], [-6.95, 9.38, 7.61], [2.19, 3.83, 7.42], [0.08, 6.88, 7.63], [2.95, 6.31, 7.99], [1.68, 7.31, 8.24], [4.45, 6.42, 8.75], [-6.82, 9.33, 9.43], [2.66, 4.72, 8.73], [-6.88, 12.6, 9.43], [-8.33, 10.05, 9.58], [1.59, 7.73, 9.91], [4.46, 7.7, 9.93], [0.17, 2.43, 9.92], [1.47, 4.97, 10.05], [-5.64, 11.85, 10.36], [-9.63, 9.36, 10.44], [1.62, 6.41, 11.0], [4.44, 7.4, 11.6], [0.22, 6.51, 12.02], [3.02, 6.5, 12.0], [-5.93, 11.62, 12.09], [-9.7, 9.43, 12.17], [-6.89, 8.9, 12.47], [-5.61, 10.05, 12.74], [-5.61, 12.97, 13.13], [-8.42, 9.09, 13.29], [2.81, 6.17, 13.67], [1.53, 5.03, 13.95], [-6.89, 13.3, 14.25], [2.49, 7.74, 14.33], [0.22, 2.66, 14.43], [-8.2, 10.37, 14.45], [1.64, 3.56, 14.86], [-6.78, 10.3, 15.44], [-6.78, 13.24, 15.98], [-8.42, 7.97, 16.01], [-6.89, 8.77, 16.26], [3.02, 6.32, 16.54], [1.64, 3.87, 16.56], [-6.78, 11.62, 16.56], [0.22, 6.32, 16.58], [-9.7, 8.77, 16.87], [-5.61, 7.97, 17.11], [1.64, 5.5, 17.14], [1.64, 2.56, 17.68], [-6.78, 11.3, 18.26], [0.22, 2.63, 18.67], [-8.2, 10.41, 18.7], [-5.93, 7.74, 18.8], [1.53, 5.56, 18.87], [-6.89, 12.77, 19.18], [-5.61, 13.92, 19.45], [-5.61, 9.09, 19.83], [2.81, 5.22, 20.0], [-8.42, 10.05, 20.38], [-9.7, 8.9, 20.65], [-6.88, 9.46, 20.94], [2.49, 3.88, 21.06], [0.24, 6.5, 21.12], [3.05, 6.48, 21.16], [1.66, 7.4, 21.54], [4.47, 6.41, 22.18], [-6.77, 9.41, 22.67], [2.8, 4.11, 22.76], [-6.89, 12.66, 23.08], [-8.2, 10.21, 23.25], [-9.61, 7.75, 23.21], [-6.79, 7.79, 23.19], [0.23, 2.51, 23.23], [1.55, 4.9, 23.71], [-5.59, 11.81, 23.95], [-9.62, 9.38, 23.77], [1.65, 6.47, 24.48], [4.49, 7.42, 24.96], [0.28, 6.62, 25.48], [2.92, 6.99, 25.53], [-5.78, 11.39, 25.64], [-9.76, 9.38, 25.5], [-6.93, 8.78, 25.85], [-5.6, 9.78, 26.31], [-8.59, 8.3, 26.33], [-0.04, 0.75, 7.14], [-2.97, 2.34, 7.77], [1.6, 8.8, 7.28], [-1.34, 1.63, 7.61], [-3.43, 3.83, 7.42], [-5.53, 6.88, 7.63], [-2.66, 6.31, 7.99], [-3.93, 7.31, 8.24], [-1.16, 6.42, 8.75], [-1.21, 1.58, 9.43], [-2.96, 4.72, 8.73], [-1.27, 4.86, 9.43], [-2.72, 2.3, 9.58], [-4.03, 7.73, 9.91], [-1.15, 7.7, 9.93], [0.17, 10.17, 9.92], [-4.15, 4.97, 10.05], [-0.03, 4.11, 10.36], [1.6, 9.36, 10.44], [-4.0, 6.41, 11.0], [-1.17, 7.4, 11.6], [-5.39, 6.51, 12.02], [-2.6, 6.5, 12.0], [-0.32, 3.87, 12.09], [1.53, 9.43, 12.17], [-1.28, 1.16, 12.47], [-0.0, 2.3, 12.74], [-0.0, 5.22, 13.13], [2.81, 9.09, 13.29], [-2.81, 6.17, 13.67], [-4.08, 5.03, 13.95], [-1.28, 5.56, 14.25], [-3.12, 7.74, 14.33], [0.22, 10.41, 14.43], [-2.59, 2.63, 14.45], [-3.97, 3.56, 14.86], [-1.17, 2.56, 15.44], [-1.17, 5.5, 15.98], [2.81, 7.97, 16.01], [-1.28, 1.03, 16.26], [-2.59, 6.32, 16.54], [-3.97, 3.87, 16.56], [-1.16, 3.87, 16.56], [-5.4, 6.32, 16.58], [1.53, 8.77, 16.87], [-0.0, 0.22, 17.11], [-3.97, 5.5, 17.14], [1.64, 10.3, 17.68], [-1.17, 3.56, 18.26], [0.22, 10.37, 18.67], [-2.59, 2.66, 18.7], [5.3, 7.74, 18.8], [-4.08, 5.56, 18.87], [-1.28, 5.03, 19.18], [-0.0, 6.17, 19.45], [-0.0, 1.35, 19.83], [-2.81, 5.22, 20.0], [-2.81, 2.3, 20.38], [1.53, 8.9, 20.65], [-1.28, 1.69, 20.94], [-3.15, 3.88, 21.04], [-5.38, 6.52, 21.13], [-2.58, 6.5, 21.13], [-3.96, 7.43, 21.56], [-1.16, 6.4, 22.11], [-1.14, 1.64, 22.66], [-2.83, 4.1, 22.73], [-1.29, 4.92, 22.99], [-2.58, 2.45, 23.18], [1.66, 7.7, 23.22], [4.47, 7.77, 23.26], [0.13, 10.11, 23.49], [-4.02, 4.91, 23.71], [-0.03, 4.12, 23.88], [1.66, 9.34, 23.69], [-3.93, 6.5, 24.42], [-1.1, 7.37, 24.89], [-5.49, 6.33, 25.11], [-2.61, 6.72, 25.54], [-0.57, 3.83, 25.49], [1.53, 9.49, 25.41], [-1.22, 1.14, 25.97], [0.03, 2.41, 26.2], [2.65, 8.61, 26.31], [-5.62, 7.94, 40.86], [-7.01, 5.98, 39.66], [-7.97, 8.61, 39.67], [0.93, 1.48, 38.42], [-7.49, 7.29, 37.34], [-5.15, 6.65, 36.06], [-6.08, 9.23, 36.06], [-8.42, 9.87, 34.78], [-5.61, 7.94, 33.69], [-6.96, 6.01, 32.33], [-7.94, 8.56, 32.38], [0.96, 1.52, 31.11], [-7.21, 7.35, 29.91], [-4.92, 6.69, 28.71], [-5.8, 9.49, 28.66], [-8.32, 10.51, 27.98], [-1.87, 9.23, 40.86], [-3.27, 7.27, 39.66], [-4.22, 9.9, 39.67], [-6.55, 10.52, 38.42], [-3.75, 8.58, 37.34], [-1.41, 7.94, 36.06], [-2.34, 10.52, 36.06], [-4.68, 11.16, 34.78], [-1.87, 9.23, 33.69], [-3.32, 7.25, 32.44], [-4.17, 9.9, 32.45], [-6.53, 10.53, 31.21], [-3.8, 8.61, 30.14], [-1.84, 7.76, 28.62], [-2.51, 10.44, 28.66], [-5.19, 12.83, 26.96], [-9.36, 6.65, 40.86], [-5.14, 12.44, 39.66], [5.13, 7.32, 39.67], [2.81, 7.94, 38.42], [-5.62, 13.75, 37.34], [-3.28, 13.1, 36.06], [-9.83, 7.94, 36.06], [-0.94, 0.84, 34.78], [-9.36, 6.65, 33.69], [-5.1, 12.46, 32.44], [5.15, 7.31, 32.44], [2.76, 7.91, 31.17], [-5.25, 13.95, 30.18], [-3.17, 13.12, 28.68], [-9.4, 8.08, 28.58], [4.81, 8.25, 28.15], [-0.0, 4.07, 40.86], [-1.4, 2.11, 39.66], [-2.35, 4.73, 39.67], [-4.68, 5.36, 38.42], [-1.87, 3.42, 37.34], [0.47, 2.77, 36.06], [-0.47, 5.35, 36.06], [-2.81, 6.0, 34.78], [-0.0, 4.06, 33.69], [-1.41, 2.11, 32.44], [-2.35, 4.69, 32.37], [-4.64, 5.28, 31.0], [-1.99, 3.12, 30.05], [0.37, 2.76, 28.61], [-0.86, 5.22, 28.9], [-2.2, 4.75, 26.67], [3.74, 5.36, 40.86], [2.34, 3.4, 39.66], [1.39, 6.02, 39.67], [-0.94, 6.65, 38.42], [1.87, 4.71, 37.34], [-7.02, 11.81, 36.06], [3.27, 6.64, 36.06], [0.93, 7.29, 34.78], [3.74, 5.36, 33.69], [2.34, 3.42, 32.45], [1.35, 6.0, 32.44], [-1.0, 6.7, 31.13], [1.62, 4.7, 30.1], [-6.63, 12.06, 29.04], [3.1, 6.47, 28.91], [0.6, 6.96, 27.64], [-3.75, 2.78, 40.86], [0.47, 8.56, 39.66], [-0.48, 11.19, 39.67], [-2.81, 11.81, 38.42], [-0.0, 9.87, 37.34], [2.34, 9.23, 36.06], [-4.21, 4.06, 36.06], [-6.55, 4.71, 34.78], [-3.74, 2.77, 33.69], [0.43, 8.6, 32.38], [-0.48, 11.15, 32.32], [-2.78, 11.82, 31.04], [-0.13, 9.88, 29.83], [2.15, 9.0, 28.59], [-4.07, 4.02, 28.61], [-6.44, 4.67, 27.55]], "relaxed_positions_A": [[-0.04, 8.5, 7.14], [-2.97, 10.08, 7.77], [-4.02, 8.8, 7.28], [-1.34, 9.38, 7.61], [-3.43, 11.58, 7.42], [-5.53, 14.63, 7.63], [-8.28, 6.31, 7.99], [-9.55, 7.31, 8.24], [-6.77, 6.42, 8.75], [-1.21, 9.33, 9.43], [-2.96, 12.46, 8.73], [-6.88, 4.86, 9.43], [-2.72, 10.05, 9.58], [-9.64, 7.73, 9.91], [-6.77, 7.7, 9.93], [-5.45, 10.17, 9.92], [-4.15, 12.72, 10.05], [-5.64, 4.11, 10.36], [-4.01, 9.36, 10.44], [-4.0, 14.16, 11.0], [-6.79, 7.4, 11.6], [-5.39, 14.25, 12.02], [-8.21, 6.5, 12.0], [-0.32, 11.62, 12.09], [-4.08, 9.43, 12.17], [-1.28, 8.9, 12.47], [-0.0, 10.05, 12.74], [-5.61, 5.22, 13.13], [-2.81, 9.09, 13.29], [-8.42, 6.17, 13.67], [-4.08, 12.77, 13.95], [-6.89, 5.56, 14.25], [-8.74, 7.74, 14.33], [-5.4, 10.41, 14.43], [-2.59, 10.37, 14.45], [-3.97, 11.3, 14.86], [-1.17, 10.3, 15.44], [-6.78, 5.5, 15.98], [-2.81, 7.97, 16.01], [-1.28, 8.77, 16.26], [-8.2, 6.32, 16.54], [-3.97, 11.62, 16.56], [-1.16, 11.62, 16.56], [-5.4, 14.07, 16.58], [-4.08, 8.77, 16.87], [-0.0, 7.97, 17.11], [-3.97, 13.24, 17.14], [-3.97, 10.3, 17.68], [-1.17, 11.3, 18.26], [-5.4, 10.37, 18.67], [-2.59, 10.41, 18.7], [-0.32, 7.74, 18.8], [-4.08, 13.3, 18.87], [-6.89, 5.03, 19.18], [-5.61, 6.17, 19.45], [-0.0, 9.09, 19.83], [-2.81, 12.97, 20.0], [-2.81, 10.05, 20.38], [-4.08, 8.9, 20.65], [-1.27, 9.44, 20.97], [-3.09, 11.62, 21.06], [-5.4, 14.25, 21.14], [-8.2, 6.52, 21.11], [-9.59, 7.43, 21.55], [-6.8, 6.49, 22.12], [-1.21, 9.34, 22.71], [-2.79, 11.85, 22.77], [-6.95, 5.02, 23.06], [-2.61, 10.2, 23.29], [-3.93, 7.76, 23.28], [-1.17, 7.69, 23.25], [-5.39, 10.21, 23.34], [-4.06, 12.64, 23.65], [-5.72, 4.78, 24.26], [-3.98, 9.36, 23.9], [-3.99, 14.22, 24.39], [-6.78, 7.41, 24.91], [-5.41, 14.23, 25.35], [-8.33, 6.86, 25.45], [-0.55, 11.58, 25.61], [-4.06, 9.27, 25.69], [-1.29, 8.9, 25.7], [-0.09, 10.02, 25.25], [-2.65, 9.14, 26.71], [-5.66, 8.5, 7.14], [-8.59, 10.08, 7.77], [-9.63, 8.8, 7.28], [-6.95, 9.38, 7.61], [2.19, 3.83, 7.42], [0.08, 6.88, 7.63], [2.95, 6.31, 7.99], [1.68, 7.31, 8.24], [4.45, 6.42, 8.75], [-6.82, 9.33, 9.43], [2.66, 4.72, 8.73], [-6.88, 12.6, 9.43], [-8.33, 10.05, 9.58], [1.59, 7.73, 9.91], [4.46, 7.7, 9.93], [0.17, 2.43, 9.92], [1.47, 4.97, 10.05], [-5.64, 11.85, 10.36], [-9.63, 9.36, 10.44], [1.62, 6.41, 11.0], [4.44, 7.4, 11.6], [0.22, 6.51, 12.02], [3.02, 6.5, 12.0], [-5.93, 11.62, 12.09], [-9.7, 9.43, 12.17], [-6.89, 8.9, 12.47], [-5.61, 10.05, 12.74], [-5.61, 12.97, 13.13], [-8.42, 9.09, 13.29], [2.81, 6.17, 13.67], [1.53, 5.03, 13.95], [-6.89, 13.3, 14.25], [2.49, 7.74, 14.33], [0.22, 2.66, 14.43], [-8.2, 10.37, 14.45], [1.64, 3.56, 14.86], [-6.78, 10.3, 15.44], [-6.78, 13.24, 15.98], [-8.42, 7.97, 16.01], [-6.89, 8.77, 16.26], [3.02, 6.32, 16.54], [1.64, 3.87, 16.56], [-6.78, 11.62, 16.56], [0.22, 6.32, 16.58], [-9.7, 8.77, 16.87], [-5.61, 7.97, 17.11], [1.64, 5.5, 17.14], [1.64, 2.56, 17.68], [-6.78, 11.3, 18.26], [0.22, 2.63, 18.67], [-8.2, 10.41, 18.7], [-5.93, 7.74, 18.8], [1.53, 5.56, 18.87], [-6.89, 12.77, 19.18], [-5.61, 13.92, 19.45], [-5.61, 9.09, 19.83], [2.81, 5.22, 20.0], [-8.42, 10.05, 20.38], [-9.7, 8.9, 20.65], [-6.88, 9.47, 20.96], [2.5, 3.88, 21.06], [0.22, 6.51, 21.12], [3.05, 6.49, 21.16], [1.65, 7.4, 21.54], [4.46, 6.42, 22.18], [-6.77, 9.42, 22.69], [2.79, 4.12, 22.77], [-6.9, 12.67, 23.09], [-8.2, 10.22, 23.27], [-9.61, 7.76, 23.22], [-6.78, 7.8, 23.22], [0.23, 2.51, 23.25], [1.53, 4.91, 23.73], [-5.6, 11.83, 23.96], [-9.61, 9.39, 23.79], [1.63, 6.5, 24.48], [4.49, 7.44, 24.96], [0.28, 6.67, 25.5], [2.92, 7.02, 25.51], [-5.8, 11.44, 25.65], [-9.73, 9.4, 25.53], [-6.9, 8.8, 25.92], [-5.62, 9.86, 26.37], [-8.57, 8.36, 26.42], [-0.04, 0.75, 7.14], [-2.97, 2.34, 7.77], [1.6, 8.8, 7.28], [-1.34, 1.63, 7.61], [-3.43, 3.83, 7.42], [-5.53, 6.88, 7.63], [-2.66, 6.31, 7.99], [-3.93, 7.31, 8.24], [-1.16, 6.42, 8.75], [-1.21, 1.58, 9.43], [-2.96, 4.72, 8.73], [-1.27, 4.86, 9.43], [-2.72, 2.3, 9.58], [-4.03, 7.73, 9.91], [-1.15, 7.7, 9.93], [0.17, 10.17, 9.92], [-4.15, 4.97, 10.05], [-0.03, 4.11, 10.36], [1.6, 9.36, 10.44], [-4.0, 6.41, 11.0], [-1.17, 7.4, 11.6], [-5.39, 6.51, 12.02], [-2.6, 6.5, 12.0], [-0.32, 3.87, 12.09], [1.53, 9.43, 12.17], [-1.28, 1.16, 12.47], [-0.0, 2.3, 12.74], [-0.0, 5.22, 13.13], [2.81, 9.09, 13.29], [-2.81, 6.17, 13.67], [-4.08, 5.03, 13.95], [-1.28, 5.56, 14.25], [-3.12, 7.74, 14.33], [0.22, 10.41, 14.43], [-2.59, 2.63, 14.45], [-3.97, 3.56, 14.86], [-1.17, 2.56, 15.44], [-1.17, 5.5, 15.98], [2.81, 7.97, 16.01], [-1.28, 1.03, 16.26], [-2.59, 6.32, 16.54], [-3.97, 3.87, 16.56], [-1.16, 3.87, 16.56], [-5.4, 6.32, 16.58], [1.53, 8.77, 16.87], [-0.0, 0.22, 17.11], [-3.97, 5.5, 17.14], [1.64, 10.3, 17.68], [-1.17, 3.56, 18.26], [0.22, 10.37, 18.67], [-2.59, 2.66, 18.7], [5.3, 7.74, 18.8], [-4.08, 5.56, 18.87], [-1.28, 5.03, 19.18], [-0.0, 6.17, 19.45], [-0.0, 1.35, 19.83], [-2.81, 5.22, 20.0], [-2.81, 2.3, 20.38], [1.53, 8.9, 20.65], [-1.27, 1.69, 20.94], [-3.14, 3.88, 21.03], [-5.39, 6.54, 21.14], [-2.59, 6.5, 21.15], [-3.97, 7.44, 21.58], [-1.17, 6.41, 22.13], [-1.14, 1.65, 22.66], [-2.85, 4.11, 22.72], [-1.29, 4.9, 22.97], [-2.58, 2.45, 23.17], [1.66, 7.7, 23.21], [4.48, 7.78, 23.26], [0.12, 10.09, 23.48], [-4.06, 4.89, 23.66], [-0.05, 4.11, 23.89], [1.67, 9.34, 23.68], [-3.91, 6.46, 24.43], [-1.17, 7.34, 24.95], [-5.48, 6.33, 25.12], [-2.54, 6.46, 25.45], [-0.58, 3.83, 25.5], [1.55, 9.5, 25.4], [-1.19, 1.14, 25.99], [0.05, 2.41, 26.23], [2.67, 8.64, 26.32], [-5.62, 7.8, 40.85], [-7.02, 5.85, 39.65], [-7.97, 8.47, 39.66], [0.93, 1.35, 38.41], [-7.49, 7.16, 37.33], [-5.15, 6.51, 36.05], [-6.09, 9.09, 36.05], [-8.43, 9.74, 34.77], [-5.62, 7.8, 33.68], [-6.98, 5.88, 32.35], [-7.94, 8.44, 32.36], [0.98, 1.37, 31.06], [-7.28, 7.19, 29.94], [-4.99, 6.49, 28.76], [-5.88, 9.17, 28.67], [-8.74, 11.86, 27.18], [-1.88, 9.1, 40.85], [-3.27, 7.14, 39.65], [-4.23, 9.76, 39.66], [-6.55, 10.38, 38.41], [-3.75, 8.45, 37.33], [-1.41, 7.8, 36.05], [-2.35, 10.38, 36.05], [-4.68, 11.03, 34.77], [-1.88, 9.09, 33.68], [-3.32, 7.14, 32.43], [-4.2, 9.75, 32.4], [-6.55, 10.39, 31.12], [-3.81, 8.48, 30.08], [-1.72, 7.78, 28.66], [-2.5, 10.44, 28.63], [-5.12, 12.88, 26.96], [-9.36, 6.51, 40.85], [-5.15, 12.3, 39.65], [5.13, 7.18, 39.66], [2.8, 7.8, 38.41], [-5.62, 13.61, 37.33], [-3.28, 12.97, 36.05], [-9.83, 7.8, 36.05], [-0.94, 0.7, 34.77], [-9.36, 6.51, 33.68], [-5.14, 12.32, 32.44], [5.13, 7.17, 32.4], [2.75, 7.8, 31.15], [-5.44, 13.65, 30.11], [-3.18, 13.07, 28.72], [-9.37, 8.07, 28.58], [4.85, 8.2, 28.17], [-0.01, 3.93, 40.85], [-1.4, 1.98, 39.65], [-2.36, 4.6, 39.66], [-4.68, 5.22, 38.41], [-1.88, 3.29, 37.33], [0.46, 2.64, 36.05], [-0.47, 5.22, 36.05], [-2.81, 5.87, 34.77], [-0.0, 3.93, 33.68], [-1.39, 1.99, 32.4], [-2.35, 4.55, 32.38], [-4.63, 5.14, 31.01], [-1.93, 3.06, 30.0], [0.48, 2.73, 28.57], [-0.82, 5.2, 28.9], [-2.19, 4.75, 26.66], [3.74, 5.22, 40.85], [2.34, 3.27, 39.65], [1.39, 5.89, 39.66], [-0.94, 6.51, 38.41], [1.86, 4.58, 37.33], [-7.02, 11.67, 36.05], [3.27, 6.51, 36.05], [0.93, 7.16, 34.77], [3.74, 5.22, 33.68], [2.33, 3.29, 32.45], [1.37, 5.88, 32.45], [-1.01, 6.58, 31.15], [1.65, 4.55, 30.15], [-6.67, 11.68, 28.76], [3.2, 6.28, 28.9], [0.65, 6.91, 27.61], [-3.75, 2.64, 40.85], [0.47, 8.43, 39.65], [-0.49, 11.05, 39.66], [-2.81, 11.67, 38.41], [-0.01, 9.74, 37.33], [2.33, 9.09, 36.05], [-4.22, 3.93, 36.05], [-6.55, 4.58, 34.77], [-3.75, 2.64, 33.68], [0.43, 8.48, 32.35], [-0.47, 11.03, 32.34], [-2.79, 11.71, 31.07], [-0.07, 9.78, 29.83], [2.24, 8.87, 28.61], [-4.05, 3.9, 28.58], [-6.47, 4.59, 27.53]], "largest_force_eV_per_A": 0.064}, "notes_on_the_results": {"warnings": ["Alone, the slab of Si₃N₄ has states deep in its gap, as a face that isn't fully reconstructed does. Its bare levels, the dipole and the work may therefore be far from a real surface's, and so may the line-up where the crystals hardly bond.", "The joined cell has rearranged, moving an atom of Sn in PtSn by 2.2 Å, and another search could end elsewhere.", "The crystals have begun to react or mix, and the values include that. These atoms have lost at least half of their shortest bonds to their own crystal, and are bonded to the other: 2 Sn of PtSn (from Pt to N)."]}, "run_times": ["structure search with the learned potential PET-MAD and D3 (348 atoms): 1,447 s on 16 vCPUs (Intel Xeon).", "r²SCAN+rVV10 potentials and edges of a bulk crystal in our DFT code (28 atoms): 8 s on 16 vCPUs (AMD EPYC).", "HSE06 band edges of a bulk crystal in our DFT code (28 atoms): 12 s on 16 vCPUs (AMD EPYC).", "r²SCAN+rVV10 relaxation of a slab in our DFT code, 5 runs (96 to 348 atoms): 197 to 3,536 s each on 16 vCPUs (Intel Xeon).", "r²SCAN+rVV10 single point of a slab in our DFT code, 2 runs (348 atoms): 689 to 857 s each on 60 vCPUs (Intel Xeon).", "r²SCAN+rVV10 single point of a slab in our DFT code, 3 runs (96 to 252 atoms): 199 to 234 s each on 16 vCPUs (Intel Xeon)."]}